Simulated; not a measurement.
{"material": "amorphous As₃₆Ge₁₂Te₅₂", "family": "chalcogenide glasses", "design": {"Ge": 12, "As": 36, "Sb": 0, "Si": 0, "Ga": 0, "chalcogens": {"Te": 100}}, "nominal_atomic_percent": {"As": 36, "Ge": 12, "Te": 52.0}, "method": "One small cell of this glass, which a learned potential quenched from the melt. r²SCAN-D3 in the DFT code relaxed the atoms without spin, in a cell whose volume the potential had set, and HSE06 was run on the result. A gap lies between a cell's highest filled and lowest empty levels at Γ. The gap without tail states leaves about four orbitals per hundred atoms out of each band. The formation energy is from the elements' crystals, with no correction. The quench is many orders of magnitude faster than any real melt's, and the glass has no hydrogen or pores, so a deposited film may be denser or lighter. This composition may crystallise or unmix when it is really melted. In tests r²SCAN-D3 lowered the potential's resting cells by 20 to 75 meV/atom, so the potential's structures are approximate.", "check_against_measurements": "None of these values has been checked against measurements.", "atoms_in_the_cell": {"As": 30, "Ge": 10, "Te": 43}, "shows_crystalline_order": false, "formation_energy_ev_per_atom": 0.111, "r2scan_gap_ev": 0.539, "r2scan_gap_without_tail_states_ev": 0.992, "hse06_gap_ev": 0.785, "hse06_gap_without_tail_states_ev": 1.319, "relaxation": {"converged": true, "steps": 12, "energy_change_ev": -3.432, "largest_force_left_ev_per_angstrom": 0.064}, "structure_from_the_learned_potential": {"cubic_cell_side_angstrom": 13.933, "positions_angstrom": {"As": [[13.152, 5.642, 11.354], [2.88, 11.64, 2.451], [5.523, 0.177, 6.456], [11.846, 3.113, 3.198], [3.267, 7.799, 1.975], [1.356, 3.267, 8.896], [12.88, 11.594, 8.198], [0.55, 12.899, 9.532], [7.888, 0.001, 0.386], [12.185, 8.132, 9.45], [1.403, 8.986, 7.501], [9.068, 1.612, 1.852], [11.634, 13.771, 8.024], [9.963, 7.052, 9.188], [11.315, 10.486, 9.804], [7.838, 4.202, 9.615], [1.97, 10.556, 4.532], [10.852, 7.633, 3.816], [8.163, 0.553, 3.918], [4.956, 8.584, 10.303], [2.556, 1.31, 12.083], [2.114, 11.409, 10.784], [2.088, 5.598, 9.487], [3.964, 1.75, 10.026], [7.862, 4.63, 4.126], [13.493, 1.593, 4.342], [4.614, 9.903, 2.036], [0.838, 3.575, 5.12], [6.965, 10.581, 12.927], [13.124, 5.09, 4.033]], "Ge": [[6.544, 7.931, 4.859], [9.154, 10.554, 2.065], [4.928, 7.828, 7.824], [13.13, 13.435, 11.753], [7.57, 0.24, 7.888], [12.995, 11.241, 1.936], [5.918, 0.996, 11.327], [4.672, 1.98, 1.076], [3.832, 13.923, 8.244], [7.735, 2.702, 7.595]], "Te": [[6.854, 12.626, 2.468], [5.15, 6.37, 3.17], [13.285, 3.796, 7.282], [9.482, 12.543, 6.98], [11.196, 5.382, 13.121], [7.767, 8.722, 0.65], [8.938, 9.267, 4.667], [2.621, 6.546, 7.061], [1.247, 10.814, 0.58], [4.525, 13.725, 13.35], [10.869, 0.196, 10.481], [1.008, 6.856, 12.839], [0.435, 5.446, 1.687], [1.465, 8.874, 10.178], [4.973, 9.702, 5.933], [6.994, 6.438, 7.014], [12.885, 3.225, 0.691], [4.115, 11.489, 9.135], [7.036, 3.29, 1.73], [9.49, 3.167, 5.655], [7.715, 2.81, 11.869], [5.38, 2.785, 6.4], [13.439, 11.548, 4.479], [9.84, 12.259, 13.655], [9.495, 5.844, 2.431], [1.005, 0.942, 2.217], [1.5, 0.012, 7.172], [0.006, 3.048, 11.163], [4.64, 4.87, 9.839], [7.317, 13.06, 10.216], [12.648, 10.758, 12.032], [11.552, 9.017, 1.571], [3.472, 1.59, 3.368], [9.443, 7.328, 11.761], [12.068, 13.561, 0.986], [12.9, 8.133, 6.942], [10.415, 13.151, 4.306], [3.226, 3.476, 13.444], [7.447, 9.453, 10.526], [4.405, 9.96, 13.316], [5.287, 6.513, 11.927], [1.357, 8.101, 3.767], [10.472, 4.48, 9.287]]}}, "structure_relaxed_by_dft": {"cubic_cell_side_angstrom": 13.933, "positions_angstrom": {"As": [[13.224, 5.866, 11.398], [2.923, 11.536, 2.371], [5.245, 0.199, 6.485], [12.11, 2.883, 2.996], [3.423, 7.552, 1.826], [1.452, 3.367, 8.861], [12.446, 11.508, 8.075], [0.208, 12.697, 9.39], [7.629, 13.821, 0.568], [11.956, 8.166, 9.73], [1.09, 8.889, 7.342], [9.108, 1.425, 1.913], [11.229, 13.67, 7.749], [9.741, 7.109, 9.391], [11.027, 10.531, 9.845], [8.006, 4.101, 9.49], [2.175, 10.442, 4.468], [11.081, 7.935, 3.638], [8.347, 0.336, 4.0], [4.97, 8.62, 11.236], [2.499, 1.305, 11.895], [1.852, 11.265, 10.606], [2.218, 5.714, 9.382], [3.952, 1.92, 9.96], [8.419, 4.722, 4.246], [13.662, 1.518, 4.446], [4.628, 9.712, 1.858], [0.893, 3.623, 5.083], [7.236, 10.778, 12.971], [12.902, 4.927, 4.147]], "Ge": [[6.622, 7.695, 4.718], [9.086, 10.713, 2.053], [4.869, 8.118, 7.791], [13.056, 13.78, 11.459], [7.356, 0.134, 7.811], [12.983, 11.137, 2.12], [5.961, 1.206, 11.238], [4.828, 2.357, 0.786], [3.745, 13.875, 8.446], [7.918, 2.541, 7.521]], "Te": [[6.792, 12.444, 2.684], [5.347, 6.164, 3.025], [13.383, 3.737, 7.258], [9.043, 12.214, 7.053], [11.184, 5.234, 12.907], [7.679, 8.831, 0.703], [8.865, 9.172, 4.51], [2.607, 6.693, 6.943], [1.101, 10.926, 0.583], [4.65, 0.069, 13.255], [10.885, 0.66, 10.158], [0.903, 7.144, 12.895], [13.874, 5.899, 1.829], [1.361, 8.736, 10.033], [5.169, 9.701, 5.448], [6.726, 6.345, 6.928], [13.819, 3.229, 0.982], [3.972, 11.353, 9.082], [7.333, 3.409, 2.116], [9.791, 2.913, 5.639], [7.792, 2.959, 11.917], [5.527, 2.854, 6.474], [13.516, 11.02, 4.634], [9.485, 12.207, 13.432], [10.015, 5.751, 2.474], [1.363, 0.459, 2.641], [1.367, 13.836, 7.33], [0.096, 3.215, 11.088], [4.808, 5.344, 9.823], [7.275, 13.166, 10.215], [12.598, 11.13, 11.891], [11.496, 9.093, 1.297], [3.782, 1.685, 3.141], [9.501, 7.348, 12.04], [11.884, 13.498, 1.826], [12.654, 7.83, 7.215], [10.59, 12.957, 4.337], [2.898, 3.539, 13.187], [7.483, 9.484, 10.69], [4.116, 10.174, 13.168], [5.178, 6.3, 12.372], [1.565, 8.025, 3.585], [10.538, 4.632, 9.21]]}}, "run_times": ["a learned potential's quench at 0.5 K/ps in LAMMPS, 4 melts to a run, 4 runs (400 atoms): 4,924 to 5,473 s each on 4 vCPUs (AMD EPYC, Intel Xeon).", "a learned potential's quench of 6 small cells in LAMMPS (83 atoms): 211 s on 4 vCPUs (AMD EPYC).", "r²SCAN-D3 relaxation, 6 runs (77 to 83 atoms): 153 to 334 s each on 16 vCPUs (AMD EPYC, Intel Xeon).", "r²SCAN-D3 single point, 6 runs (77 to 83 atoms): 8 to 27 s each on 16 vCPUs (AMD EPYC, Intel Xeon).", "HSE06 single point, 6 runs (77 to 83 atoms): 36 to 76 s each on 16 vCPUs (AMD EPYC, Intel Xeon)."]}